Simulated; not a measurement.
{"property": "nucleation of a metal on a surface: a small cluster, flat against heaped", "metal": "Ta", "atoms": 4, "substrate": "graphene", "series": ["Ta clusters on graphene, by the number of atoms", "Clusters of 4 atoms on graphene, by the metal", "Clusters of 4 Ta atoms, by the substrate"], "slab": "It's one free-standing layer. Its cell has 50 atoms.", "method": "Plane-wave PAW DFT, with a dipole correction, a 4×4 k-mesh and 0.05 eV of Gaussian smearing, from which the energies are extrapolated to none. r²SCAN+rVV10 (cutoff 450 eV) chose the structures. PBEsol (420 eV) and rev-vdW-DF2 (420 eV) relaxed those again wherever they give a value, with no wider search. Each of these has its own lattice constant. In the DFT code each final energy had a search for lower electronic states with collinear spins, which doesn't try every magnetic order. There is no spin–orbit, zero-point or thermal term, and no vibrations were calculated. The free atom is in each method's lowest state, which needn't be the real atom's.", "search": "The learned potentials PET-MAD-S v1.6.0 and PET-OMat-S v1.0.0 (with D3) and a third one relaxed 450 random, grown and altered starts, and any that split or came within 4.3 Å of its periodic image was dropped. r²SCAN+rVV10 at 450 eV on a 2×2 k-mesh shifted off Γ began to relax 16 of their low structures, and went on with 4, of which 2 had the full settings. A potential also chose some of the relaxations' steps, but every structure here ends on DFT's own forces (at most 0.06 eV/Å, or 0.08 in the other relaxed methods).", "definitions": "A cluster is heaped if an atom sits on top of others, or stands over 1.2 Å above one and clearly further from the slab, so an upright one counts. Any other is called flat, and can be tilted, puckered or even three-dimensional. Either may be a saddle. One under which a bond of the slab has parted counts apart, as reacted. Reactions, alloying and defects weren't searched for. But for their difference, the energies are of the lower of flat and heaped, and a positive binding is a gain.", "known_errors": "This method missed our own marks against measurements. In r²SCAN+rVV10, dimers' binding on metals had a median error of 47% (0.09 eV; always guessing the measured median gives 34%), too strong in 6 of 14, with the right sign in 10 of 11 changes over 0.1 eV. Lone atoms' binding, nearly all on metals, had a median error of 26% (0.53 eV; always guessing the measured median gives 15%), too strong in 21 of 26, with the right sign in 48 of 62 changes over 0.1 eV. Whether the flat cluster of six is the lower gave the observed wetting in 50 of 59 pairs, and wrongly said 'wets' in 9 and 'does not wet' in 0, while guessing that metals alone are wetted gets 50. No nitride, silica or passivated face was among these. A search of twice the effort from another seed, on 25 random pairs of this sort, ended over 0.1 eV lower for 8 of 129 structures and as much higher for 1 (by at most 1.2 eV, or 11% of that one's binding against free atoms). It found 6 forms that the first hadn't, and missed 3. With a denser mesh (and a metal one layer thicker) or a wider sheet, the binding per atom of 12 clusters of four against free atoms moved by at most 0.09 eV (2%). Heaped less flat moved by at most 0.11 eV (10% of its mean size), but for one case whose new search missed the lowest heap, by 2.0 eV.", "energies_eV": {"heaped less flat, for the whole cluster (positive if flat is lower)": {"r²SCAN+rVV10": -1.07, "PBEsol": -0.94, "rev-vdW-DF2": -1.04}, "binding per atom, against lone adatoms": {"r²SCAN+rVV10": 2.97}, "binding of the last atom, against a lone adatom": {"r²SCAN+rVV10": 4.37}, "energy per atom over the bulk metal": {"r²SCAN+rVV10": 3.58, "PBEsol": 3.45, "rev-vdW-DF2": 3.33}, "binding per atom, against free atoms": {"r²SCAN+rVV10": 4.73, "PBEsol": 5.48, "rev-vdW-DF2": 4.92}, "binding against two clusters, of 2 and 2 atoms": {"r²SCAN+rVV10": 6.03, "PBEsol": 5.78, "rev-vdW-DF2": 6.01}}, "agreement_on_the_sign": {"heaped less flat, for the whole cluster (positive if flat is lower)": "all 3 methods agree", "binding per atom, against lone adatoms": "all 3 methods agree"}, "structures_in_r²SCAN+rVV10": {"surface_cell_ang": [[12.27, 0.0], [6.14, 10.63]], "flat": {"shape": "planar", "raised_atoms": 0, "distances_between_neighbours_ang": [2.49, 2.5, 2.5, 2.5, 2.83], "each_atom's_nearest_in_the_slab_ang": ["C 2.20, C 2.52", "C 2.29, C 2.54", "C 2.20, C 2.51, C 2.53", "C 2.20, C 2.48, C 2.48"], "heights_over_the_clean_slab's_highest_atom_but_H_ang": [2.18, 2.3], "largest_move_of_a_slab_atom_but_H_ang": 0.21, "bader_charge_e": 1.94, "atoms'_Hirshfeld_moments_muB": [0.2, 0.6, 0.2, -0.1], "moment_of_the_cell_muB": 1.1, "work_function_eV": 3.53, "binding_within_the_cluster_lifted_off_and_frozen_eV": 14.33, "binding_of_that_frozen_cluster_to_the_slab_eV": 3.5, "distance_to_its_periodic_image_ang": 8.9, "atoms_from_its_middle_ang": ["Ta 1.42 0.00 -0.02", "Ta -0.01 2.05 -0.02", "Ta -1.42 0.00 -0.04", "Ta 0.01 -2.06 0.08"], "nearest_slab_atoms_ang": ["C 0.02 -2.27 -2.11", "C 1.27 -0.11 -2.21", "C -1.22 -0.11 -2.23", "C 0.02 2.04 -2.31", "C -1.21 -1.54 -2.02", "C 1.26 -1.54 -2.00", "C -2.45 0.60 -2.26", "C 0.02 0.62 -2.11", "C 2.50 0.60 -2.24", "C -1.21 2.73 -2.29", "C 1.26 2.73 -2.30", "C 0.02 -3.69 -2.15", "C -3.67 -0.12 -2.21", "C 3.72 -0.12 -2.19", "C -2.45 2.02 -2.26", "C 2.49 2.02 -2.26", "C -2.45 -2.26 -2.17", "C 2.50 -2.26 -2.15", "C -1.21 4.15 -2.29", "C 1.26 4.15 -2.30"]}, "heaped": {"shape": "three-dimensional", "raised_atoms": 1, "distances_between_neighbours_ang": [2.57, 2.57, 2.59, 2.6, 2.6, 2.64], "each_atom's_nearest_in_the_slab_ang": ["C 2.38, C 2.39, C 2.69, C 2.69", "C 2.37, C 2.37, C 2.68, C 2.68", "C 4.61", "C 2.38, C 2.39, C 2.69, C 2.69"], "heights_over_the_clean_slab's_highest_atom_but_H_ang": [1.97, 1.96, 4.11, 1.97], "largest_move_of_a_slab_atom_but_H_ang": 0.29, "bader_charge_e": 1.57, "atoms'_Hirshfeld_moments_muB": [0.2, -0.5, -1.0, 0.2], "moment_of_the_cell_muB": -1.1, "work_function_eV": 3.43, "binding_within_the_cluster_lifted_off_and_frozen_eV": 15.83, "binding_of_that_frozen_cluster_to_the_slab_eV": 3.08, "distance_to_its_periodic_image_ang": 10.1, "atoms_from_its_middle_ang": ["Ta 0.76 1.28 -0.53", "Ta 0.75 -1.29 -0.54", "Ta -0.02 0.03 1.61", "Ta -1.49 -0.02 -0.53"], "nearest_slab_atoms_ang": ["C 1.25 -0.74 -2.79", "C 0.01 -1.45 -2.79", "C -1.23 0.69 -2.79", "C 0.02 1.41 -2.79", "C -1.23 -0.73 -2.80", "C 1.25 0.70 -2.80", "C 2.48 -1.44 -2.59", "C 0.01 -2.86 -2.59", "C -2.45 1.41 -2.60", "C 0.01 2.83 -2.60", "C 2.48 1.40 -2.60", "C -2.45 -1.44 -2.60", "C -3.68 0.69 -2.48", "C 1.24 3.53 -2.48", "C -3.68 -0.73 -2.48", "C 2.47 2.82 -2.48", "C 2.47 -2.85 -2.48", "C 1.24 -3.57 -2.48"]}}, "lone_adatom": {"binding_against_the_free_atom_eV": {"r²SCAN+rVV10": 1.75}, "in_r²SCAN+rVV10": {"each_atom's_nearest_in_the_slab_ang": ["C 2.39, C 2.39, C 2.39, C 2.39, C 2.39, C 2.39"], "heights_over_the_clean_slab's_highest_atom_but_H_ang": [1.89], "largest_move_of_a_slab_atom_but_H_ang": 0.03, "bader_charge_e": 0.78, "atoms'_Hirshfeld_moments_muB": [3.2], "moment_of_the_cell_muB": 4.1, "work_function_eV": 3.85}}, "free_atom's_unpaired_electrons": {"r²SCAN+rVV10": 3.0, "PBEsol": 3.0, "rev-vdW-DF2": 3.0}, "bulk_metal_cohesive_energy_eV": {"r²SCAN+rVV10": 8.31, "PBEsol": 8.93, "rev-vdW-DF2": 8.26}, "clean_slab_in_r²SCAN+rVV10": {"work_function_eV": 4.27}, "other_runs": "Those of the lone adatom, the clean slab and the other references are in this pair's record of two atoms, and each smaller cluster's in its own.", "run_times": ["relaxations with a learned potential, and not DFT, 5 runs (54 atoms): 1 to 24 s each on one shared H100.", "search for a cluster's structures on the learned potential PET-MAD-S v1.6.0 (54 atoms): 239 s on 8 vCPUs (AMD EPYC).", "search for a cluster's structures on the learned potential PET-OMat-S v1.0.0 (54 atoms): 212 s on 8 vCPUs (AMD EPYC).", "r²SCAN+rVV10 points of a first look at a cluster, in the DFT code, 8 runs (54 atoms): 96 to 442 s each on 8 vCPUs (AMD EPYC, Intel Xeon).", "r²SCAN+rVV10 points of a first look at a cluster (first steps chosen on PET-MAD-S v1.6.0, corrected to them), in the DFT code, 4 runs (54 atoms): 237 to 387 s each on 8 vCPUs (Intel Xeon).", "r²SCAN+rVV10 points of a first look at a cluster (first steps chosen on PET-OMat-S v1.0.0, corrected to them), in the DFT code, 4 runs (54 atoms): 216 to 256 s each on 8 vCPUs (AMD EPYC, Intel Xeon).", "r²SCAN+rVV10 points that relax a cluster, in the DFT code, 2 runs (54 atoms): 291 to 381 s each on 8 vCPUs (AMD EPYC, Intel Xeon).", "r²SCAN+rVV10 points that relax a cluster (first steps chosen on PET-OMat-S v1.0.0, corrected to them), in the DFT code (54 atoms): 142 s on 8 vCPUs (AMD EPYC).", "r²SCAN+rVV10 points that relax a cluster (first steps chosen on PET-MAD-S v1.6.0, corrected to them), in the DFT code (54 atoms): 110 s on 8 vCPUs (AMD EPYC).", "r²SCAN+rVV10 points that relax a cluster, with the search for lower states, in the DFT code (54 atoms): 467 s on 16 vCPUs (Intel Xeon).", "r²SCAN+rVV10 points that relax a cluster, with the search for lower states (first steps chosen on PET-MAD-S v1.6.0, corrected to them), in the DFT code (54 atoms): 234 s on 16 vCPUs (AMD EPYC).", "PBEsol points that relax a cluster, with the search for lower states, in the DFT code (54 atoms): 609 s on 16 vCPUs (Intel Xeon).", "rev-vdW-DF2 points that relax a cluster, with the search for lower states, in the DFT code (54 atoms): 419 s on 16 vCPUs (AMD EPYC).", "r²SCAN+rVV10 single points of a cluster lifted off its slab, with the search for lower states, in the DFT code, 2 runs (4 atoms): 81 to 95 s each on 8 vCPUs (AMD EPYC).", "PBEsol points that relax a cluster, with the search for lower states (first steps chosen on PET-MAD-S v1.6.0, corrected to them), in the DFT code (54 atoms): 160 s on 16 vCPUs (AMD EPYC).", "rev-vdW-DF2 points that relax a cluster, with the search for lower states (first steps chosen on PET-MAD-S v1.6.0, corrected to them), in the DFT code (54 atoms): 201 s on 16 vCPUs (AMD EPYC)."]}